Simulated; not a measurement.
{"reaction": "RuCl4 + CH4 → RuH(CH3)Cl4", "what": "Oxidative addition in the gas: the metal inserts into the C–H bond of CH4.", "about": "One reaction of two uncharged molecules in the gas. The first is a precursor for atomic layer or chemical vapour deposition, a fragment of one or the product of its earlier exchanges, and the other a co-reactant, etchant, by-product or radical that it may meet. Such reactions run where doses overlap, and are only analogues of those on a surface. The reaction was listed by rule, so the same pair may react faster in another way, and its molecules may never have been made. Each is taken as a monomer, though some, such as BH3 and many of Al's, dimerise. Formulas show which atoms are joined, and no multiple bonds.", "method": {"program": "PySCF 2.15.1, in Gaussian basis sets with density fitting. Elements beyond Kr have scalar-relativistic core potentials, and lighter ones no relativity.", "search": "The learned potential OrbMol-v2 searched each molecule's shapes, conformers and spins. It sought the path from random guesses with the bonds half made, and by drawing the free molecules together, and followed each saddle down on both sides. Isomers of one complex are taken to interconvert freely.", "structures": "The lowest few forms of each molecule and the lowest path's saddles were relaxed in ωB97X-D3(BJ), in def2-TZVP with def2-SVP on C and H. So were that path's intermediates, and the reactants' complex and the deepest one where the potential binds them by over 34 kJ/mol, in one whole spin. That functional also gave the harmonic vibrations (by finite differences), the dipoles, the Mayer bond orders and the Hirshfeld charges, whose free atoms are spherical, spin-restricted Hartree–Fock ones."}, "no_result": "No minimum was found in which RuH(CH3)Cl4 stays as it's written. In ωB97X-D3(BJ) the lowest of its 2 starts relaxed to a form in which a new C–H bond has formed and a ligand has left the Ru. So no path was sought.", "run_times": ["search over shapes, conformers and spins, with the learned potential OrbMol-v2, 3 runs (5 to 10 atoms): 9 to 46 s each on 4 vCPUs (AMD EPYC, Intel Xeon).", "ωB97X-D3(BJ) relaxations and vibrations, and single points in four functionals, in PySCF (5 atoms): 3,400 s on 16 vCPUs (AMD EPYC).", "ωB97X-D3(BJ) relaxations and vibrations, and single points in four functionals, in PySCF (5 atoms): 15 s on 4 vCPUs (AMD EPYC).", "ωB97X-D3(BJ) relaxations and vibrations, and single points in four functionals, in PySCF (10 atoms): 1,148 s on 8 vCPUs (AMD EPYC)."]}